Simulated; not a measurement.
{"title": "Electromigration through the bulk of RuSi: activation energies and diffusion coefficients", "crystal": {"formula": "RuSi", "structure": "CsCl type", "space group": "Pm-3m (221)", "r²SCAN conventional cell's edges in Å, and its angles": [2.914, 2.914, 2.914, 90.0, 90.0, 90.0]}, "method": "Plane-wave PAW DFT in our DFT code, in a periodic cell of 108 sites, at the perfect crystal's lattice at 0 K, with no spin–orbit coupling or zero-point energy. The learned potential PET-MAD proposed the starting structures, and gives none of the values. Structures and vibrations are r²SCAN's, without spin, with 0.25 eV of Gaussian smearing and k-points about 0.25 Å⁻¹ apart. Energies are single points on an interpolated mesh that is three times as fine, extrapolated from 0.15 eV of smearing to none, each with a search for lower electronic and magnetic states at 0.36 Å⁻¹. PBEsol and RPBE take those structures, scaled to their own volumes of the crystal. The smooth cutoff's middle is 450 eV in r²SCAN and 360 eV in the others. Each energy is corrected to zero pressure, by r²SCAN's stress and bulk modulus. Saddles are from climbing-image elastic bands, and each carrier counts only the lowest routes that were found. The Si antisite with a vacancy needed a wider cell, of 216 sites, which has its own k-points, and its softest vibrations raised to 1.0 THz.", "lab_check": "This method missed its lab check. The main method differed from the measured values of 12 energies of vacancies' formation and migration by 12% on average; 5 elements' activation energies of self-diffusion by 3% on average; 5 elements' diffusion coefficients at high temperatures by a factor of 6.9 on average (all too low); 7 tracers' activation energies in compounds by 27% on average (5 too high); and 4 tracers' diffusion coefficients in compounds by a factor of 110 on average (all too low). Those are in Al, Co, Cu, Mo, MoSi2, Ni2Si, Ni3Al, NiAl, TiAl and W, and we found no firm value for Ru, Rh or Ir. Only the compounds' tracers were outside our limits. Compounds were taken as exactly stoichiometric, though a slight excess of one element can move their energies by more than these misses.", "our_tests": "In r²SCAN, in five or six crystals of high symmetry, cells of over twice the size moved 24 single defects' formation energies by 2% on average (0.13 eV at most), and 10 vacancies' barriers by 2% (0.08 eV). One of those cells' 9 searches for an interstitial missed its lowest form, by 0.2 eV. Denser k-points moved such energies by under 1% on average, and prefactors by up to threefold. A second search, on another potential, repeated 20 of 20 defects' barriers, and VASP's single points differed on 13 by under 1% on average (0.04 eV at most). A search can still miss a lower form or route. ", "about": "A current moves atoms by biasing their diffusion, and this gives that diffusion through the bulk, from the listed carriers alone. Their walks' count of parallel paths can be threefold off. A narrow line's surfaces and boundaries are usually faster. An activation energy is the slope of an Arrhenius plot at 300 °C, and includes the carrier's formation. An element's D is its drift speed under a unit force on its atoms, times kT. It counts only net transport. Cycles that swap like atoms add nothing to it, so a tracer can diffuse many times faster, with a lower activation energy. The faster element's drift first changes the composition, while a void needs whole formula units to leave, whose D is that with the composition kept. The divacancy has one vacancy of each element, and an antisite's vacancy is on the sites that the antisite has joined. Defects are dilute and in equilibrium, which a real film may be far from at 400 °C or less. All methods take their entropies from r²SCAN's classical harmonic vibrations, with any under 1.0 THz raised to that, and with an even thermal expansion to first order. Electrons' and spins' entropies are left out. A compound's formation energies are effective ones: the slope of the Arrhenius plot of a defect's number at 300 °C, at a fixed composition, which is about zero for the defect that holds an excess. An excess of either element is held in solution, though a real crystal may shed it as another phase. The temperatures stand for a working chip, an accelerated test and the hottest step in making its wiring, at zero pressure. The current's force isn't calculated here.", "by composition": {"stoichiometric": {"in any direction": {"each carrier's activation energy at its limiting saddle, eV": {"Ru vacancy": {"r²SCAN": 4.69, "PBEsol": 4.92, "RPBE": 4.31}, "Si vacancy": {"r²SCAN": 2.4, "PBEsol": 2.84, "RPBE": 2.43}, "Ru antisite with a vacancy": {"r²SCAN": 6.97, "PBEsol": 6.9, "RPBE": 6.44}, "Si antisite with a vacancy": {"r²SCAN": 5.62, "PBEsol": 6.24, "RPBE": 5.44}, "divacancy": {"r²SCAN": 3.82, "PBEsol": 4.31, "RPBE": 3.72}, "Ru interstitial": {"r²SCAN": 8.96, "PBEsol": 8.77, "RPBE": 8.03}, "Si interstitial": {"r²SCAN": 6.56, "PBEsol": 6.67, "RPBE": 5.94}}, "Ru": {"set mainly, in r²SCAN at 300 °C, by the": "divacancy", "activation energy, eV": {"r²SCAN": 3.82, "PBEsol": 4.31, "RPBE": 3.72, "spread": "0.59 eV, or 15% of their mean size"}, "r²SCAN prefactor, cm²/s": 9.0, "r²SCAN activation volume, in atoms' volumes": 1.31, "log10 of D, in cm²/s": {"100 °C": {"r²SCAN": -50.6, "PBEsol": -57.2, "RPBE": -49.2, "spread": 8.0}, "300 °C": {"r²SCAN": -32.6, "PBEsol": -36.9, "RPBE": -31.7, "spread": 5.2}, "400 °C": {"r²SCAN": -27.6, "PBEsol": -31.3, "RPBE": -26.9, "spread": 4.4}}}, "Si": {"set mainly, in r²SCAN at 300 °C, by the": "Si vacancy", "activation energy, eV": {"r²SCAN": 2.4, "PBEsol": 2.84, "RPBE": 2.43, "spread": "0.44 eV, or 17% of their mean size"}, "r²SCAN prefactor, cm²/s": 0.4, "r²SCAN activation volume, in atoms' volumes": 1.06, "log10 of D, in cm²/s": {"100 °C": {"r²SCAN": -32.8, "PBEsol": -38.7, "RPBE": -33.3, "spread": 5.9}, "300 °C": {"r²SCAN": -21.5, "PBEsol": -25.3, "RPBE": -21.8, "spread": 3.8}, "400 °C": {"r²SCAN": -18.4, "PBEsol": -21.6, "RPBE": -18.6, "spread": 3.2}}}, "whole formula units": {"set mainly, in r²SCAN at 300 °C, by the": "divacancy", "activation energy, eV": {"r²SCAN": 3.82, "PBEsol": 4.31, "RPBE": 3.72, "spread": "0.59 eV, or 15% of their mean size"}, "r²SCAN prefactor, cm²/s": 20.0, "r²SCAN activation volume, in atoms' volumes": 1.31, "log10 of D, in cm²/s": {"100 °C": {"r²SCAN": -50.3, "PBEsol": -56.9, "RPBE": -48.9, "spread": 8.0}, "300 °C": {"r²SCAN": -32.3, "PBEsol": -36.6, "RPBE": -31.4, "spread": 5.2}, "400 °C": {"r²SCAN": -27.3, "PBEsol": -31.0, "RPBE": -26.6, "spread": 4.4}}}}}}, "for reference, copper, calculated alike": {"set mainly, in r²SCAN at 300 °C, by the": "Cu vacancy", "activation energy, eV": {"r²SCAN": 1.96, "PBEsol": 2.07, "RPBE": 1.68, "spread": "0.39 eV, or 20% of their mean size"}, "r²SCAN prefactor, cm²/s": 0.05, "r²SCAN activation volume, in atoms' volumes": 0.83, "log10 of D, in cm²/s": {"100 °C": {"r²SCAN": -27.8, "PBEsol": -29.3, "RPBE": -24.1, "spread": 5.2}, "300 °C": {"r²SCAN": -18.6, "PBEsol": -19.5, "RPBE": -16.1, "spread": 3.4}, "400 °C": {"r²SCAN": -16.0, "PBEsol": -16.8, "RPBE": -13.9, "spread": 2.9}}}, "doubts": ["Some of these results are doubtful; see the notes after them."], "notes_on_the_results": {"doubts": ["For the Si antisite with a vacancy: Its lowest form, or one on its route, disturbs atoms half a cell apart, and so feels its own image. A larger cell could change its energies by more than in our tests. No wider cell was run, for its cost.", "For the Ru interstitial: The potential's search left paths untried or unsettled that might be lower. In crystals of this type an interstitial's barrier can depend strongly on the cell's size and shape.", "For the Si interstitial: The potential's search left paths untried or unsettled that might be lower. In crystals of this type an interstitial's barrier can depend strongly on the cell's size and shape."]}}